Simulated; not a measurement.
{"property": "wetting of a surface by a metal: the energies of its first pseudomorphic layers", "metal": "Au", "substrate": "Pt(111)", "series": ["Whole layers on Pt(111), by the metal", "Whole layers of Au, by the substrate"], "slab": "The slab was cut from the bulk crystal, and its lowest 2 atoms are held. Its cell has 8 atoms.", "method": "Plane-wave PAW DFT, with a dipole correction, a 17×17 k-mesh and 0.15 eV of Gaussian smearing, from which the energies are extrapolated to none. r²SCAN+rVV10 (cutoff 570 eV) chose the structures. PBEsol (420 eV), rev-vdW-DF2 (420 eV) and RPBE (420 eV) relaxed those again wherever they give a value, with no wider search. Each of these has its own lattice constant. In the DFT code each final energy had a search for lower electronic states with collinear spins, which doesn't try every magnetic order. There is no spin–orbit, zero-point or thermal term, and no vibrations were calculated. The free atom is in each method's lowest state, which needn't be the real atom's.", "search": "Each layer has one atom in the face's smallest cell. It was relaxed from each deep hollow of the best stack so far. Each method then relaxed the best again from a shifted start with no symmetry, while the other places may be saddles. The buried layer began as the first, with its atom and the substrate's top one swapped. The face's smallest cell allows nothing with a longer period, such as a slightly denser or looser layer, a dislocation, a ripple, or an alloy or antiferromagnetic order within a layer, any of which could lie lower. The clean face is unreconstructed too, which favours wetting where the real one reconstructs.", "definitions": "A layer's energy is the best stack's with it less the best without it, for each atom, over the unstrained bulk metal. If the first is negative, a whole layer is lower than large islands on this bare surface, so the metal wets it in equilibrium. If it's positive, this pseudomorphic layer alone doesn't wet.", "known_errors": "This method missed our own mark against measurements. In r²SCAN+rVV10 the first layer's sign gave the observed growth in 29 of 35 pairs, and wrongly said 'wets' in 1 and 'does not wet' in 5, while guessing that metals alone are wetted gets 29. Most of the latter misses are cobalt's. Real growth needn't be in equilibrium, and no nitride or carbide was among those pairs. On twelve of their own faces, metals' layers, which should be zero, were within 0.04 eV of it (about 1% of their cohesive energies). The smallest cell can hold a layer that isn't stable. Growing a stack layer by layer can miss a lower one. ", "doubts": ["Some of these results are doubtful; see the notes after them."], "layers'_energies_over_the_bulk_metal_eV": {"layer 1": {"r²SCAN+rVV10": -0.28, "PBEsol": -0.29, "rev-vdW-DF2": -0.28, "RPBE": -0.26}, "layer 2": {"r²SCAN+rVV10": -0.04, "PBEsol": -0.04, "rev-vdW-DF2": -0.03, "RPBE": -0.03}, "layer 3": {"r²SCAN+rVV10": 0.04, "PBEsol": 0.04, "rev-vdW-DF2": 0.04, "RPBE": 0.04}}, "agreement_on_the_sign": {"layer 1": "all 4 methods agree", "layer 2": "too close to tell, as a value is within 0.04 eV of zero", "layer 3": "too close to tell, as a value is within 0.04 eV of zero"}, "first_layer's_change_of_the_surface_energy_J_per_m2": {"r²SCAN+rVV10": -0.67, "PBEsol": -0.7, "rev-vdW-DF2": -0.67, "RPBE": -0.6}, "first_layer's_binding_against_free_atoms_eV": {"r²SCAN+rVV10": 4.1, "PBEsol": 4.02, "rev-vdW-DF2": 3.65, "RPBE": 2.72}, "first_layer_buried_under_the_substrate's_top_layer_over_lying_on_it_eV": {"r²SCAN+rVV10": 0.29, "PBEsol": 0.31, "rev-vdW-DF2": 0.3, "RPBE": 0.28}, "free_atom's_unpaired_electrons": {"r²SCAN+rVV10": 1.0, "PBEsol": 1.0, "rev-vdW-DF2": 1.0, "RPBE": 1.0}, "bulk_metal_cohesive_energy_eV": {"r²SCAN+rVV10": 3.82, "PBEsol": 3.73, "rev-vdW-DF2": 3.37, "RPBE": 2.46}, "in_r²SCAN+rVV10": {"surface_cell_ang": [[2.776, 0.0], [1.388, 2.404]], "bulk_metal": "fcc, with a = 4.101 Å", "principal_strains_of_the_layers_percent": {"against its own fcc (111)": [-4.3, -4.3]}, "clean_slab": {"work_function_eV": 5.82}, "with 1 layer": {"neighbours_beneath_from_the_first_layer_up": ["3 Pt at 2.90 Å, and straight above Pt at a depth of 6.97 Å"], "top_layer's_other_places_over_this_one_eV": {"3 Pt at 2.92 Å, and straight above Pt at a depth of 4.75 Å": 0.04}, "bader_charges_from_the_first_layer_up_e": [0.0], "Hirshfeld_moments_from_the_first_layer_up_muB": [0.0], "top_layer's_d_band_centre_within_-10_to_8_eV_of_the_Fermi_level_eV": -3.68, "work_function_eV": 5.44, "atoms_ang": ["Pt 1.388 0.801 2.000", "Pt 2.776 1.603 4.266", "Pt -0.002 -0.001 6.522", "Pt 1.384 0.799 8.780", "Pt 2.771 1.600 11.046", "Pt -0.006 -0.003 13.310", "Pt 1.382 0.798 15.574", "Pt 2.770 1.599 17.864", "Au 4.157 2.400 20.283"]}, "with 2 layers": {"neighbours_beneath_from_the_first_layer_up": ["3 Pt at 2.88 Å, and straight above Pt at a depth of 6.95 Å", "1 Au at 3.00 Å and 2 Au at 3.01 Å, and straight above Pt at a depth of 7.22 Å"], "top_layer's_other_places_over_this_one_eV": {"1 Au at 3.01 Å and 2 Au at 3.02 Å, and straight above Pt at a depth of 4.95 Å": 0.0}, "bader_charges_from_the_first_layer_up_e": [0.04, -0.02], "Hirshfeld_moments_from_the_first_layer_up_muB": [0.0, 0.0], "top_layer's_d_band_centre_within_-10_to_8_eV_of_the_Fermi_level_eV": -3.78, "work_function_eV": 5.39, "atoms_ang": ["Pt 1.388 0.801 2.000", "Pt 2.776 1.603 4.266", "Pt -0.001 0.001 6.522", "Pt 1.386 0.803 8.781", "Pt 2.773 1.606 11.048", "Pt -0.004 0.004 13.314", "Pt 1.384 0.806 15.584", "Pt 2.770 1.607 17.871", "Au 4.156 2.407 20.261", "Au 5.540 3.206 22.805"]}, "with 3 layers": {"neighbours_beneath_from_the_first_layer_up": ["3 Pt at 2.87 Å, and straight above Pt at a depth of 6.94 Å", "3 Au at 2.96 Å, and straight above Pt at a depth of 7.16 Å", "3 Au at 3.05 Å, and straight above Pt at a depth of 7.47 Å"], "top_layer's_other_places_over_this_one_eV": {"3 Au at 3.05 Å, and straight above Au at a depth of 5.09 Å": 0.0}, "bader_charges_from_the_first_layer_up_e": [0.03, 0.02, -0.03], "Hirshfeld_moments_from_the_first_layer_up_muB": [0.0, 0.0, 0.0], "top_layer's_d_band_centre_within_-10_to_8_eV_of_the_Fermi_level_eV": -3.77, "work_function_eV": 5.42, "atoms_ang": ["Pt 1.388 0.801 2.000", "Pt 2.776 1.603 4.266", "Pt 0.000 0.000 6.521", "Pt 1.387 0.802 8.781", "Pt 2.775 1.603 11.048", "Pt -0.001 0.001 13.314", "Pt 1.387 0.802 15.582", "Pt 2.775 1.603 17.868", "Au 4.164 2.403 20.252", "Au 5.556 3.200 22.739", "Au 6.945 3.998 25.334"]}, "with the buried layer": {"top_atoms_ang": ["Pt -0.008 -0.005 13.310", "Pt 1.379 0.796 15.590", "Au 2.765 1.596 17.968", "Pt 4.152 2.397 20.349"]}}, "notes_on_the_results": {"doubts": ["The clean slab is magnetic in r²SCAN+rVV10, which may be an artefact, and the energies there include whatever of that magnetism the metal quenches."]}, "run_times": ["r²SCAN+rVV10 relaxation of a bulk metal in the DFT code, 2 runs (1 atoms): 10 to 11 s each on 8 vCPUs (AMD EPYC).", "r²SCAN+rVV10 relaxation of a clean slab (8 atoms): 158 s on 16 vCPUs (AMD EPYC).", "r²SCAN+rVV10 relaxation of whole layers, with the search for lower states, in the DFT code, 8 runs (9 to 11 atoms): 303 to 769 s each on 8 vCPUs (AMD EPYC).", "r²SCAN+rVV10 relaxation of whole layers from a shifted start, with no symmetry, in the DFT code, 4 runs (9 to 11 atoms): 90 to 297 s each on 8 vCPUs (AMD EPYC).", "PBEsol relaxation of a bulk metal in the DFT code, 2 runs (1 atoms): 7 s each on 8 vCPUs (AMD EPYC).", "PBEsol relaxation of a clean slab (8 atoms): 5 s on 16 vCPUs (AMD EPYC).", "PBEsol relaxation of whole layers, with the search for lower states, in the DFT code, 4 runs (9 to 11 atoms): 85 to 393 s each on 8 vCPUs (AMD EPYC).", "PBEsol relaxation of whole layers from a shifted start, with no symmetry, in the DFT code, 4 runs (9 to 11 atoms): 44 to 70 s each on 8 vCPUs (AMD EPYC).", "rev-vdW-DF2 relaxation of a bulk metal in the DFT code, 2 runs (1 atoms): 7 to 9 s each on 8 vCPUs (AMD EPYC).", "rev-vdW-DF2 relaxation of a clean slab (8 atoms): 6 s on 16 vCPUs (AMD EPYC).", "rev-vdW-DF2 relaxation of whole layers, with the search for lower states, in the DFT code, 4 runs (9 to 11 atoms): 94 to 239 s each on 8 vCPUs (AMD EPYC).", "rev-vdW-DF2 relaxation of whole layers from a shifted start, with no symmetry, in the DFT code, 4 runs (9 to 11 atoms): 44 to 80 s each on 8 vCPUs (AMD EPYC).", "RPBE relaxation of a bulk metal in the DFT code, 2 runs (1 atoms): 7 to 8 s each on 8 vCPUs (AMD EPYC).", "RPBE relaxation of a clean slab (8 atoms): 6 s on 16 vCPUs (AMD EPYC).", "RPBE relaxation of whole layers, with the search for lower states, in the DFT code, 4 runs (9 to 11 atoms): 90 to 221 s each on 8 vCPUs (AMD EPYC).", "RPBE relaxation of whole layers from a shifted start, with no symmetry, in the DFT code, 4 runs (9 to 11 atoms): 33 to 127 s each on 8 vCPUs (AMD EPYC).", "r²SCAN+rVV10 single point of a clean slab, with the search for lower states, in the DFT code (8 atoms): 169 s on 16 vCPUs (AMD EPYC).", "r²SCAN+rVV10 states of a free atom in the DFT code (1 atoms): 41 s on 8 vCPUs (AMD EPYC).", "PBEsol single point of a clean slab, with the search for lower states, in the DFT code (8 atoms): 36 s on 16 vCPUs (AMD EPYC).", "PBEsol states of a free atom in the DFT code (1 atoms): 10 s on 8 vCPUs (AMD EPYC).", "rev-vdW-DF2 single point of a clean slab, with the search for lower states, in the DFT code (8 atoms): 40 s on 16 vCPUs (AMD EPYC).", "rev-vdW-DF2 states of a free atom in the DFT code (1 atoms): 17 s on 8 vCPUs (AMD EPYC).", "RPBE single point of a clean slab, with the search for lower states, in the DFT code (8 atoms): 42 s on 16 vCPUs (AMD EPYC).", "RPBE states of a free atom in the DFT code (1 atoms): 9 s on 8 vCPUs (AMD EPYC)."]}